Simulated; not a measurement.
{"formula": "La2Pd3Ge3", "space_group": "Pmmn", "property": "plasma frequency and Fermi velocity", "method": {"name": "r²SCAN", "program": "The DFT code and BoltzTraP2 26.3.1", "known_error": "In our tests on 28 metals, its plasma frequencies missed the measured ones by 13% in the median and were mostly too high, most of all in the magnets Fe and FeSn, at 1.7 and 2.6 times the measured."}, "notes": ["BoltzTraP2 interpolated the bands from 1984 irreducible k-points. The sums over the Fermi surface are at 300 K, without spin–orbit coupling. The plasma frequency is Drude's, unscreened. All electrons are taken to have one mean free path λ, which isn't calculated. Correlations that make electrons heavier are left out."], "structure": {"origin_choice": 2, "cell": {"a": 4.296, "b": 4.362, "c": 17.756}, "sites": [["La", "2a", 0.25, 0.25, 0.1459], ["La", "2b", 0.25, 0.75, 0.3545], ["Pd", "2a", 0.25, 0.25, 0.5029], ["Pd", "2a", 0.25, 0.25, 0.7854], ["Pd", "2b", 0.25, 0.75, 1.0016], ["Ge", "2a", 0.25, 0.25, 0.9257], ["Ge", "2b", 0.25, 0.75, 0.574], ["Ge", "2b", 0.25, 0.75, 0.7161]], "relaxed_in": "r²SCAN", "starting_structure": "a guess, made by putting other elements into another crystal's structure, and relaxing or resizing it with learned potentials"}, "values": {"plasma_frequency_eV": 3.54, "rms_fermi_velocity_1e5_m_per_s": 4.32, "resistivity_times_mean_free_path_1e-16_ohm_m2": 18.2, "lowest_plasma_frequency_eV": 2.63, "highest_plasma_frequency_eV": 4.02, "resistivity_times_mean_free_path_along_best_axis_1e-16_ohm_m2": 14.4, "resistivity_times_mean_free_path_along_worst_axis_1e-16_ohm_m2": 30.8}, "ground_state": {"method": "r²SCAN", "program": "dft", "energy_above_hull_meV_per_atom": 0, "magnetic_order": "none"}, "notes_on_the_results": {"notes": ["The plasma frequency is 4.02 eV along b, 3.80 along a and 2.63 along c, with a root mean square of 3.54. On their own k-mesh, these sums have 0.53 states per eV and atom at the Fermi level.", "The resistivity times λ is 14.4 × 10⁻¹⁶ Ω m² along b, 16.0 along a and 30.8 along c, with a harmonic mean of 18.2."]}, "run_times": {"this_property": ["r²SCAN single point with band energies, 11 runs (16 atoms, 160 k-points): from 10 s (bands at 56 k-points) to 64 s (bands at 795 k-points) on 16 vCPUs, summing to 7.1 min.", "BoltzTraP2, band interpolation and Boltzmann transport, 5 runs (16 atoms): from 3 s (12 bands, 56 irreducible k-points) to 23 s (12 bands, 1,984 irreducible k-points) on 4 vCPUs (Intel Xeon), summing to 39 s.", "Together these used 1.9 vCPU-hours."]}}